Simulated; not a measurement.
{"material": "amorphous Si₆₅La₂₉Al₆ oxide", "family": "silicate, aluminate and oxynitride glasses", "design": {"Al": 6, "Mg": 0, "Sr": 0, "La": 29, "Y": 0, "Sc": 0, "Ta": 0, "Ti": 0, "nitrogen": 0}, "nominal_atomic_percent": {"Si": 23.01, "La": 10.27, "Al": 2.12, "O": 64.6}, "method": "One small cell of this glass, which a learned potential quenched from the melt. r²SCAN in the DFT code relaxed the atoms without spin, in a cell whose volume the potential had set, and HSE06 was run on the result. A gap lies between a cell's highest filled and lowest empty levels at Γ, so tail and defect states count. The formation energy is from the elements' crystals and O₂ and N₂ molecules, with no correction. The quench is many orders of magnitude faster than any real melt's, and the glass has no hydrogen or pores, so a deposited film may be denser or lighter. This composition may crystallise or unmix when it is really melted.", "check_against_measurements": "None of these values has been checked against measurements.", "atoms_in_the_cell": {"Al": 2, "La": 8, "O": 51, "Si": 18}, "shows_crystalline_order": false, "formation_energy_ev_per_atom": -3.194, "r2scan_gap_ev": 4.586, "hse06_gap_ev": 5.945, "relaxation": {"converged": true, "steps": 7, "energy_change_ev": -0.127, "largest_force_left_ev_per_angstrom": 0.047}, "structure_from_the_learned_potential": {"cubic_cell_side_angstrom": 10.554, "positions_angstrom": {"Al": [[9.576, 3.832, 8.853], [9.146, 1.134, 10.495]], "La": [[2.382, 4.876, 0.049], [0.666, 8.934, 0.325], [0.67, 7.198, 7.217], [6.452, 8.258, 6.757], [6.864, 1.972, 7.919], [6.379, 5.694, 9.459], [9.806, 0.134, 6.749], [3.555, 0.264, 6.657]], "O": [[7.827, 9.663, 5.496], [4.736, 9.416, 5.075], [1.464, 1.177, 7.666], [0.901, 8.778, 2.598], [8.429, 6.797, 6.62], [9.118, 2.09, 8.866], [8.716, 1.973, 5.973], [4.69, 7.871, 10.364], [7.797, 10.18, 8.101], [8.859, 4.531, 5.319], [4.585, 8.535, 2.469], [4.981, 3.62, 3.983], [4.713, 1.025, 8.601], [9.96, 8.787, 8.513], [0.415, 0.688, 10.008], [8.87, 9.83, 10.551], [6.487, 10.209, 3.248], [4.856, 1.542, 0.68], [2.949, 2.202, 4.853], [4.313, 8.958, 7.954], [6.237, 3.582, 1.663], [5.436, 6.182, 7.233], [5.998, 3.406, 9.684], [2.685, 2.071, 9.941], [10.164, 5.042, 7.578], [3.776, 5.192, 8.86], [2.724, 6.493, 6.736], [8.862, 6.124, 1.962], [3.865, 4.191, 6.347], [0.421, 6.393, 0.298], [0.727, 3.37, 9.298], [7.681, 7.921, 3.471], [2.182, 7.96, 9.274], [7.84, 4.349, 7.833], [6.36, 6.856, 1.387], [1.309, 0.291, 4.242], [3.757, 6.111, 1.439], [6.798, 5.422, 3.482], [7.415, 1.522, 0.178], [0.249, 4.239, 1.667], [10.174, 2.829, 3.86], [3.299, 10.075, 10.221], [8.946, 4.736, 10.278], [7.469, 7.822, 9.15], [9.349, 10.036, 3.511], [9.778, 1.815, 1.434], [7.523, 2.889, 3.801], [0.301, 8.845, 5.395], [3.776, 0.401, 3.157], [5.194, 1.932, 6.085], [1.738, 2.191, 2.455]], "Si": [[1.234, 1.811, 9.165], [0.337, 9.515, 3.894], [2.456, 1.264, 3.59], [4.307, 3.047, 5.327], [7.838, 9.505, 3.902], [9.856, 5.39, 0.905], [8.451, 9.094, 9.149], [6.186, 2.484, 0.459], [3.637, 8.664, 9.381], [3.915, 5.557, 7.26], [4.9, 9.779, 3.499], [0.154, 2.711, 2.333], [7.455, 6.598, 2.598], [8.83, 3.014, 4.749], [8.723, 5.24, 6.759], [3.945, 1.031, 10.009], [6.388, 3.867, 3.239], [4.76, 7.35, 1.384]]}}, "structure_relaxed_by_dft": {"cubic_cell_side_angstrom": 10.554, "positions_angstrom": {"Al": [[9.586, 3.807, 8.85], [9.128, 1.126, 10.497]], "La": [[2.452, 4.731, 0.165], [0.622, 8.913, 0.316], [0.699, 7.177, 7.221], [6.439, 8.234, 6.753], [6.841, 1.996, 7.92], [6.423, 5.684, 9.482], [9.789, 0.135, 6.764], [3.539, 0.261, 6.634]], "O": [[7.805, 9.647, 5.494], [4.741, 9.405, 5.039], [1.464, 1.13, 7.693], [0.925, 8.823, 2.594], [8.372, 6.784, 6.607], [9.083, 2.078, 8.865], [8.697, 1.993, 6.002], [4.653, 7.86, 10.333], [7.751, 10.197, 8.096], [8.868, 4.54, 5.326], [4.588, 8.562, 2.437], [5.017, 3.707, 4.015], [4.696, 1.04, 8.592], [9.908, 8.777, 8.471], [0.396, 0.682, 10.029], [8.843, 9.811, 10.545], [6.504, 10.224, 3.232], [4.838, 1.564, 0.69], [2.967, 2.25, 4.81], [4.299, 8.972, 7.933], [6.255, 3.572, 1.674], [5.407, 6.163, 7.345], [5.97, 3.404, 9.703], [2.679, 2.055, 9.961], [10.136, 5.056, 7.594], [3.689, 5.144, 8.916], [2.725, 6.429, 6.752], [8.892, 6.221, 1.85], [3.937, 4.141, 6.419], [0.498, 6.303, 0.245], [0.725, 3.34, 9.306], [7.718, 7.946, 3.456], [2.142, 8.037, 9.222], [7.808, 4.338, 7.821], [6.384, 6.914, 1.358], [1.349, 0.316, 4.254], [3.836, 6.088, 1.454], [6.88, 5.444, 3.425], [7.383, 1.495, 0.167], [0.205, 4.236, 1.713], [10.172, 2.784, 3.892], [3.314, 10.078, 10.227], [8.95, 4.711, 10.274], [7.439, 7.825, 9.129], [9.372, 10.064, 3.547], [9.733, 1.822, 1.451], [7.529, 2.898, 3.823], [0.348, 8.886, 5.412], [3.785, 0.426, 3.133], [5.2, 1.887, 6.028], [1.713, 2.193, 2.431]], "Si": [[1.235, 1.785, 9.179], [0.372, 9.536, 3.901], [2.469, 1.292, 3.568], [4.334, 3.048, 5.32], [7.853, 9.531, 3.899], [9.882, 5.379, 0.867], [8.414, 9.105, 9.135], [6.185, 2.478, 0.469], [3.62, 8.681, 9.359], [3.9, 5.509, 7.332], [4.916, 9.796, 3.477], [0.114, 2.704, 2.349], [7.495, 6.648, 2.542], [8.832, 3.018, 4.777], [8.702, 5.243, 6.774], [3.944, 1.028, 10.011], [6.419, 3.9, 3.242], [4.774, 7.372, 1.355]]}}, "run_times": ["a learned potential's quench at 7 K/ps in LAMMPS, 4 melts to a run, 4 runs (401 atoms): 2,984 to 4,747 s each on 4 vCPUs (AMD EPYC).", "a learned potential's quench of 6 small cells in LAMMPS (79 atoms): 210 s on 4 vCPUs (AMD EPYC).", "r²SCAN relaxation, 6 runs (79 to 82 atoms): 27 to 75 s each on 16 vCPUs (AMD EPYC, Intel Xeon).", "r²SCAN single point, 6 runs (79 to 82 atoms): 8 to 18 s each on 16 vCPUs (AMD EPYC, Intel Xeon).", "HSE06 single point, 6 runs (79 to 82 atoms): 19 to 38 s each on 16 vCPUs (AMD EPYC, Intel Xeon)."]}